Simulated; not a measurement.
{"formula": "Rb2LiYSb2", "space_group": "Ibam", "property": "effective masses", "method": {"name": "r²SCAN+rVV10 without spin–orbit coupling or phonons, as the bare bands' conductivity masses, averaged over each edge's carriers at 300 K", "program": "The DFT code and BoltzTraP2 26.3.1", "known_error": "In our tests against HSE06 with spin–orbit coupling, r²SCAN's mean masses were 8% off for the electrons of 12 semiconductors and 13% off for the holes of nine, which were mostly too light."}, "notes": ["A carrier's mass is the harmonic mean over directions.", "The distance to the next band is the least at one k-point, among the states within 0.1 eV of the edge.", "Spin–orbit coupling on its heavy atoms can change the masses markedly.", "Coordinates of k are in the reciprocal axes of the conventional cell.", "The remaining notes are on the crystal's structure and ground state.", "The gap in r²SCAN+rVV10 is typically 20 to 30% too narrow, by our tests."], "structure": {"cell": {"a": 7.247, "b": 16.456, "c": 7.374}, "sites": [["Rb", "8j", 0.2187, 0.1779, 0], ["Li", "4a", 0, 0, 0.25], ["Y", "4b", 0.5, 0, 0.25], ["Sb", "8j", 0.2474, 0.4053, 0]], "relaxed_in": "r²SCAN+rVV10", "starting_structure": "a guess, made by putting other elements into another crystal's structure, and relaxing or resizing it with learned potentials"}, "values": {"electron_mass_mₑ": 1.4, "electron_masses_by_direction_mₑ": {"along c": 0.67, "along a": 1.7, "along b": 8.6}, "electron_density_of_states_mass_mₑ": 2.5, "effective_density_of_conduction_states_at_300_K_per_cm3": 1e+20, "conduction_bottom_at": "near k = (0.58, 0, 0)", "distance_to_the_next_conduction_band_eV": 0.24, "hole_mass_mₑ": 0.81, "hole_masses_by_direction_mₑ": {"along a": 0.53, "along c": 0.59, "along b": 7.2}, "hole_density_of_states_mass_mₑ": 1.5, "effective_density_of_valence_states_at_300_K_per_cm3": 4.4e+19, "valence_top_at": "near k = (0.48, 0, 0)", "distance_to_the_next_valence_band_eV": 0.52}, "ground_state": {"method": "r²SCAN+rVV10", "program": "dft", "energy_above_hull_meV_per_atom": 20, "magnetic_order": "none"}, "notes_on_the_results": {"notes": ["The remaining notes are on the crystal's structure and ground state.", "The crystal lies 20 meV per atom above another structure of this formula, one from our own calculations in space group P-4m2."]}, "run_times": {"this_property": ["r²SCAN+rVV10 single point with band energies, 5 runs (12 atoms, 24 k-points): from 13 s (bands at 30 k-points) to 40 s (bands at 149 k-points) on 16 vCPUs (Intel Xeon), summing to 2.6 min.", "r²SCAN+rVV10 single point with band energies (12 atoms, 24 k-points, bands at 2 k-points): 20 s on 4 vCPUs (Intel Xeon).", "BoltzTraP2, band interpolation and Boltzmann transport (12 atoms, 4 bands, 405 irreducible k-points): 3 s on 4 vCPUs (AMD EPYC).", "Together these used 44 vCPU-minutes."]}}